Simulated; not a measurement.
{"material": "Cmc2₁ ZrGeTe₄(010) on Pnma LaCrO₃(100)", "family": "junctions of semiconductors and insulators", "design": {"substrate": "LaCrO3", "film": "ZrGeTe4", "fit": 1}, "method": "One abrupt interface between two stoichiometric slabs in vacuum, at 0 K, with the film strained to the substrate. Indices are on the axes of each space group's standard setting. Each crystal was relaxed beforehand in r²SCAN+rVV10 in VASP. The learned potential PET-MAD ranked its faces and endings, and with D3 chose the arrangement, and but for magnetic metals and some other magnets set the film's thinning and inner displacements and each slab's far face, which DFT holds as they are. r²SCAN+rVV10 in our DFT code (PAW, 480 eV, dipole correction) relaxed up to 6 Å on each side of the interface, and the same atoms of each slab alone, for up to three pairs of endings. The values are those of the pair with the highest work of separation less the cost of its two cuts, which is the potential's less what the bare slabs gain in DFT. Band edges are those of the unstrained bulk crystals in HSE06, plus any spin–orbit shift from r²SCAN in VASP, lined up by the atoms' potentials in each slab's middle, and followed to the interface along any field there.", "check_against_measurements": {"summary": "The valence offsets were compared with published measurements on 103 pairs, whatever face was measured, and the conduction offsets on 40, many of them derived from measured gaps. They were 0.91 and 0.93 eV off (root mean square). Half of the valence offsets were within 0.38 eV, but 19 missed by over 1 eV, and the worst by 3.9 eV. Sorted afterwards, those with a face that is said to be made neutral by a partly filled plane, or with a warning of a field, did no better than predicting no change, and those with a gap of over 6 eV were about 1.2 eV off. The work and the dipole are unchecked. About a fifth of the library was added after this comparison: most of its magnets, ordered alloys and semimetals, every crystal of over 24 atoms, and those with Pr, Nd or a noble gas.", "properties": {"valence offset": {"bar": "missed, with a mean error in a change of 0.92 eV, against a bar of 0.35 and 1.76 for predicting no change", "least_change_taken_as_resolved": "0.95 eV"}, "conduction offset": {"bar": "missed, with a mean error in a change of 0.70 eV, against a bar of 0.35 and 1.42 for predicting no change", "least_change_taken_as_resolved": "0.95 eV"}}}, "known_limit": "Our DFT code often warns that a k-mesh, which is shifted off Γ, lacks the crystal's symmetry. For 107 bulk crystals with that warning, the HSE06 gaps were within 0.1 eV of VASP's. Its effect on the slabs is untested.", "warnings": ["Spin–orbit coupling may close or invert ZrGeTe₄'s gap, which these edges don't allow for, so they may be out by a few tenths of an eV.", "HSE06 can miss a magnet's gap by over 1 eV. It makes those of iron(III)'s and chromium(III)'s oxides too wide, and those of manganese(II)'s compounds too narrow.", "Nothing tests how far the two crystals would react in time, or whether this interface could be grown. Other faces, endings or oxygen contents can give very different values."], "caution": "Some of these results are doubtful; see the notes after them.", "substrate": {"formula": "LaCrO3", "space_group": "Pnma", "lattice_lengths_A": [5.47, 7.74, 5.513], "face": "(100)", "cells_in_the_ending": 1, "outer_planes_before_relaxing": "O₂, La₂Cr₂O₂ at 1.2 Å, O₄ at 2.6 Å (the cut goes through a plane of O₄, and leaves it partly filled, with O₂)", "on_the_relaxed_bare_face": "each element's outermost atom lies at a depth of 0.0 Å for O, 0.9 Å for La and 1.0 Å for Cr", "space_group_note": "The group is that without the spins. The cell was relaxed in a magnetic order of lower symmetry.", "hse06_gap_eV": 4.41, "r2scan_rvv10_gap_without_spin_orbit_coupling_eV": 2.45, "spin_orbit_coupling_included": false, "bare_ionisation_energy_eV": 6.34, "bare_electron_affinity_eV": 1.93}, "film": {"formula": "ZrGeTe4", "space_group": "Cmc2_1", "lattice_lengths_A": [3.995, 16.255, 11.091], "face": "(010)", "cells_in_the_ending": 1, "outer_planes_before_relaxing": "Te, Te at 1.3 Å, Te at 1.7 Å, Zr at 2.2 Å", "on_the_relaxed_bare_face": "each element's outermost atom lies at a depth of 0.0 Å for Te, 2.2 Å for Zr and 3.4 Å for Ge", "note": "The lattice lengths are the unstrained crystal's, and the bare levels the strained film's.", "hse06_gap_eV": 0.64, "r2scan_rvv10_gap_without_spin_orbit_coupling_eV": 0.45, "spin_orbit_coupling_included": true, "bare_ionisation_energy_eV": 4.69, "bare_electron_affinity_eV": 4.05}, "fit": "2 cells of ZrGeTe₄(010) on 2 of LaCrO₃(100), with [100] along [010], in 85.3 Å² and 212 atoms; the film is strained by −0.6% and −3.1% in the plane and +1.9% along its normal", "values": {"valence_offset_eV": 1.53, "conduction_offset_eV": -2.24, "work_of_separation_J_per_m2": 0.49, "shortest_distance_across_A": 2.67, "interface_dipole_eV": -0.12, "alignment": "straddling (type I), with the lower conduction edge in ZrGeTe₄ and the higher valence edge in ZrGeTe₄"}, "standard_errors": {}, "definitions": {"valence_offset_eV": "The film's valence edge less the substrate's.", "conduction_offset_eV": "The film's conduction edge less the substrate's.", "work_of_separation_J_per_m2": "The energy to part the interface into two relaxed slabs, with the film still strained.", "shortest_distance_across_A": "The shortest distance between an atom of the substrate and one of the film.", "interface_dipole_eV": "How far joining raises the film's levels against the substrate's, from where a common vacuum level puts them."}, "search": ["the learned potential PET-MAD, with D3's dispersion, relaxed 48 placings of 2 pairs of endings, and has a work of separation of 0.48 J/m² for this one", "LaCrO₃ ends, before relaxing and in one cell of its face, in O₂, La₂Cr₂O₂ at 1.2 Å, O₄ at 2.6 Å (the cut goes through a plane of O₄, and leaves it partly filled, with O₂)", "ZrGeTe₄ ends, before relaxing and in one cell of its face, in Te, Te at 1.3 Å, Te at 1.7 Å, Zr at 2.2 Å", "the potential has no spin, and was given Ga in place of Cr"], "other_endings": ["in the same DFT with LaCrO₃ ending in O₂, La₂Cr₂O₂ at 1.5 Å, O₄ at 2.9 Å (the cut goes through a plane of O₄, and leaves it partly filled, with O₂), which ranks 0.15 J/m² behind: valence offset +2.09 eV, conduction offset −1.68 eV, dipole +0.32 eV and work of separation 0.37 J/m², with a bare ionisation energy of 6.46 eV for LaCrO₃ and Te–O nearest across (its joined cell's furthest atom, of O, moved 0.82 Å)"], "bonding": "shortest distance across 2.67 Å (Te–O, the film's atom first); contacts within 1.17 times their covalent radii and 0.7 Å of both atoms' shortest: Te–Cr 2.3 per nm² at 2.76 Å", "magnetism": ["bulk LaCrO₃ is antiferromagnetic, with 2.7 µB on Cr, which came lowest from 4 collinear starts in VASP's r²SCAN before it was relaxed, by 28 meV for each magnetic atom; longer and non-collinear orders weren't tried, and the real crystal's may differ", "in our DFT code's spheres, which differ from VASP's, its magnetic atoms nearest the interface have 2.2 µB on Cr, against 2.2 µB on Cr at the bare face; inside the slab they have 2.3 µB on Cr", "LaCrO₃'s cells are counted as magnetic ones, and its slab's moments needn't cancel", "LaCrO₃'s edges leave out spin–orbit coupling", "with spins started as in the bulk, the joined cell has 0.0 µB, and its parts 0.0"], "moments_of_the_structures_atoms_bohr_magnetons": [-0.04, 0.04, -0.0, 0.0, 2.24, -2.24, 0.0, -0.0, -0.01, 0.0, 0.0, -0.0, 0.0, 0.0, -2.3, 2.3, -0.0, 0.0, 0.0, -0.0, -0.01, 0.01, -0.0, -0.0, 2.32, -2.32, 0.0, -0.0, -0.0, 0.0, 0.0, -0.0, 0.0, 0.0, -2.32, 2.32, 0.0, -0.0, 0.0, -0.0, -0.0, 0.0, 0.0, -0.0, 2.31, -2.31, 0.0, 0.0, -0.0, 0.0, 0.0, -0.0, -0.0, -0.0, -2.31, 2.31, 0.0, 0.0, -0.0, 0.0, -0.0, 0.0, 0.0, 0.0, 2.22, -2.22, 0.0, 0.0, -0.03, 0.03, -0.04, 0.04, -0.0, 0.0, 2.24, -2.24, 0.0, -0.0, -0.01, 0.0, 0.0, -0.0, 0.0, 0.0, -2.3, 2.3, -0.0, 0.0, 0.0, -0.0, -0.01, 0.01, -0.0, -0.0, 2.32, -2.32, 0.0, -0.0, -0.0, 0.0, 0.0, -0.0, 0.0, 0.0, -2.32, 2.32, 0.0, -0.0, 0.0, -0.0, -0.0, 0.0, 0.0, -0.0, 2.32, -2.32, 0.0, 0.0, -0.01, 0.01, 0.0, -0.0, 0.0, 0.0, -2.3, 2.3, 0.0, -0.0, -0.0, 0.0, 0.0, -0.0, -0.0, 0.0, 2.23, -2.23, 0.0, -0.0, -0.04, 0.04, -0.0, -0.0, 0.0, -0.0, -0.0, 0.0, -0.0, -0.0, -0.0, 0.0, 0.0, 0.0, 0.0, 0.0, -0.0, -0.0, -0.0, 0.0, -0.0, -0.0, -0.0, 0.0, 0.0, 0.0, -0.0, 0.0, -0.0, -0.0, 0.0, 0.0, -0.0, -0.0, -0.0, 0.0, 0.01, 0.01, -0.0, 0.0, -0.0, 0.0, 0.0, -0.0, -0.0, -0.0, -0.0, 0.0, -0.0, -0.0, -0.0, -0.0, -0.0, -0.0, -0.0, -0.0, -0.0, 0.0, 0.0, -0.0, -0.0, 0.0, 0.0, -0.0, 0.0, 0.0, -0.0, 0.0, 0.0, 0.0, 0.0, -0.0, -0.01, -0.01], "structure": {"cell_A": [[0.0, 7.74, 0.0], [-11.026, 0.0, 0.0], [0.0, 0.0, 57.6]], "symbols": "O O La O Cr Cr O La O O O O La O Cr Cr O La O O O O La O Cr Cr O La O O O O La O Cr Cr O La O O O O La O Cr Cr O La O O O O La O Cr Cr O La O O O O La O Cr Cr O La O O O O La O Cr Cr O La O O O O La O Cr Cr O La O O O O La O Cr Cr O La O O O O La O Cr Cr O La O O O O La O Cr Cr O La O O O O La O Cr Cr O La O O O O La O Cr Cr O La O O Te Te Te Zr Te Ge Ge Te Zr Te Te Te Te Te Te Zr Te Ge Ge Te Zr Te Te Te Te Te Te Zr Te Ge Ge Te Zr Te Te Te Te Te Te Zr Te Ge Ge Te Zr Te Te Te Te Te Te Zr Te Ge Ge Te Zr Te Te Te Te Te Te Zr Te Ge Ge Te Zr Te Te Te", "substrate_atoms": 140, "positions_from_the_learned_potential_A": [[-1.73, 0.08, 6.7], [-1.73, 3.79, 6.7], [-2.6, 5.81, 7.56], [-5.1, 1.94, 7.54], [-5.65, 3.8, 7.74], [-5.65, 0.08, 7.74], [-0.14, 5.8, 7.72], [-2.7, 1.94, 7.77], [-3.98, 7.53, 8.82], [-3.98, 4.08, 8.82], [-1.17, 0.26, 9.33], [-1.17, 3.6, 9.33], [-5.42, 5.8, 10.27], [-3.11, 1.93, 10.42], [-2.75, 3.86, 10.42], [-2.75, 0.01, 10.42], [-2.4, 5.8, 10.4], [-11.03, 1.93, 10.61], [-4.25, 7.45, 11.68], [-4.25, 4.16, 11.68], [-1.51, 0.29, 11.96], [-1.51, 3.58, 11.96], [-2.78, 5.8, 13.09], [-5.13, 1.94, 13.15], [-5.51, 3.87, 13.2], [-5.51, 0.0, 13.2], [-0.38, 5.8, 13.24], [-2.73, 1.94, 13.31], [-4.0, 7.45, 14.43], [-4.0, 4.16, 14.43], [-1.25, 0.29, 14.7], [-1.25, 3.58, 14.7], [-5.49, 5.8, 15.82], [-3.14, 1.94, 15.89], [-2.76, 3.87, 15.93], [-2.76, 0.0, 15.93], [-2.37, 5.8, 15.98], [-0.03, 1.94, 16.04], [-4.27, 7.45, 17.17], [-4.27, 4.16, 17.17], [-1.51, 0.29, 17.43], [-1.51, 3.58, 17.43], [-2.78, 5.8, 18.56], [-5.13, 1.94, 18.62], [-5.51, 3.87, 18.67], [-5.51, 0.0, 18.67], [-0.38, 5.8, 18.71], [-2.73, 1.94, 18.78], [-3.97, 7.46, 19.86], [-3.96, 4.15, 19.86], [-1.23, 0.25, 20.21], [-1.23, 3.62, 20.21], [-5.5, 5.8, 21.21], [-3.13, 1.93, 21.32], [-2.77, 3.86, 21.45], [-2.77, 0.02, 21.45], [-2.41, 5.81, 21.51], [-0.07, 1.94, 21.56], [-4.39, 7.48, 22.49], [-4.39, 4.13, 22.49], [-1.61, 0.31, 23.09], [-1.61, 3.56, 23.09], [-2.82, 5.81, 24.08], [-5.3, 1.94, 24.15], [-5.41, 3.94, 24.09], [-5.41, 7.66, 24.09], [-0.39, 5.8, 24.04], [-2.89, 1.94, 24.63], [-3.86, 7.61, 25.15], [-3.86, 4.0, 25.15], [-7.24, 0.08, 6.7], [-7.25, 3.79, 6.7], [-8.11, 5.81, 7.56], [-10.61, 1.94, 7.54], [-0.14, 3.8, 7.74], [-0.14, 0.08, 7.74], [-5.66, 5.8, 7.72], [-8.21, 1.94, 7.77], [-9.49, 7.53, 8.82], [-9.49, 4.08, 8.82], [-6.68, 0.26, 9.33], [-6.68, 3.6, 9.33], [-10.94, 5.8, 10.27], [-8.62, 1.93, 10.42], [-8.27, 3.86, 10.42], [-8.27, 0.01, 10.42], [-7.92, 5.8, 10.4], [-5.51, 1.93, 10.61], [-9.76, 7.45, 11.68], [-9.76, 4.16, 11.68], [-7.02, 0.29, 11.96], [-7.02, 3.58, 11.96], [-8.3, 5.8, 13.09], [-10.64, 1.94, 13.15], [0.0, 3.87, 13.2], [0.0, 0.0, 13.2], [-5.9, 5.8, 13.24], [-8.24, 1.94, 13.31], [-9.52, 7.45, 14.43], [-9.52, 4.16, 14.43], [-6.76, 0.29, 14.7], [-6.76, 3.58, 14.7], [-11.0, 5.8, 15.82], [-8.65, 1.94, 15.89], [-8.27, 3.87, 15.93], [-8.27, 0.0, 15.93], [-7.89, 5.8, 15.98], [-5.54, 1.94, 16.04], [-9.78, 7.45, 17.17], [-9.78, 4.16, 17.17], [-7.02, 0.29, 17.43], [-7.02, 3.58, 17.43], [-8.3, 5.8, 18.56], [-10.64, 1.94, 18.62], [0.0, 3.87, 18.67], [0.0, 0.0, 18.67], [-5.9, 5.8, 18.71], [-8.24, 1.94, 18.78], [-9.48, 7.48, 19.86], [-9.47, 4.13, 19.86], [-6.74, 0.27, 20.22], [-6.74, 3.6, 20.22], [-0.0, 5.8, 21.23], [-8.6, 1.93, 21.4], [-8.27, 3.87, 21.44], [-8.27, 0.0, 21.44], [-7.91, 5.81, 21.49], [-5.58, 1.94, 21.61], [-9.86, 7.49, 22.49], [-9.86, 4.12, 22.49], [-7.12, 0.26, 23.13], [-7.12, 3.61, 23.13], [-8.36, 5.81, 24.08], [-10.73, 1.94, 24.02], [-10.95, 3.92, 24.03], [-10.95, 7.69, 24.03], [-5.98, 5.8, 24.25], [-8.41, 1.94, 24.46], [-9.41, 7.62, 25.21], [-9.41, 3.99, 25.21], [-5.98, 1.93, 50.9], [-8.43, 1.93, 49.64], [-3.29, 7.73, 49.29], [-6.36, 7.73, 48.74], [-11.0, 7.74, 47.61], [-2.93, 1.93, 47.49], [-8.44, 7.73, 46.8], [-5.49, 1.93, 46.67], [-0.83, 1.93, 45.55], [-8.83, 1.92, 45.02], [-2.91, 7.72, 44.67], [-0.51, 0.01, 43.33], [-6.03, 0.0, 42.71], [-8.42, 7.74, 41.37], [-3.32, 5.78, 41.02], [-6.35, 1.93, 40.49], [-11.02, 5.8, 39.34], [-2.94, 7.71, 39.23], [-8.45, 5.79, 38.54], [-5.5, 7.73, 38.42], [-0.83, 7.74, 37.27], [-8.83, 7.73, 36.74], [-2.91, 1.92, 36.39], [-0.51, 1.94, 35.05], [-6.03, 1.94, 34.43], [-8.42, 1.93, 33.08], [-3.32, 7.72, 32.74], [-6.34, 7.73, 32.24], [-10.97, 7.72, 31.07], [-2.92, 1.92, 30.97], [-8.41, 7.71, 30.23], [-5.49, 1.93, 30.18], [-0.85, 1.92, 29.05], [-8.8, 1.92, 28.43], [-2.95, 0.0, 28.26], [-0.57, 7.73, 26.86], [-5.98, 5.8, 50.9], [-8.43, 5.8, 49.64], [-3.29, 3.86, 49.29], [-6.36, 3.86, 48.74], [-11.0, 3.87, 47.61], [-2.93, 5.8, 47.49], [-8.44, 3.86, 46.8], [-5.49, 5.8, 46.67], [-0.83, 5.8, 45.55], [-8.83, 5.79, 45.02], [-2.91, 3.85, 44.67], [-0.51, 3.88, 43.33], [-6.03, 3.87, 42.71], [-8.42, 3.87, 41.37], [-3.32, 1.91, 41.02], [-6.35, 5.8, 40.49], [-11.02, 1.93, 39.34], [-2.94, 3.84, 39.23], [-8.45, 1.92, 38.54], [-5.5, 3.86, 38.42], [-0.83, 3.87, 37.27], [-8.83, 3.86, 36.74], [-2.91, 5.79, 36.39], [-0.51, 5.81, 35.05], [-6.03, 5.81, 34.43], [-8.42, 5.8, 33.08], [-3.32, 3.85, 32.74], [-6.34, 3.86, 32.24], [-10.97, 3.86, 31.07], [-2.92, 5.79, 30.97], [-8.41, 3.88, 30.23], [-5.49, 5.8, 30.18], [-0.86, 5.79, 29.04], [-8.82, 5.79, 28.41], [-2.95, 3.84, 28.26], [-0.56, 3.85, 26.86]], "relaxed_positions_A": [[-1.73, 0.08, 6.7], [-1.73, 3.79, 6.7], [-2.6, 5.81, 7.56], [-5.1, 1.94, 7.54], [-5.65, 3.8, 7.74], [-5.65, 0.08, 7.74], [-0.14, 5.8, 7.72], [-2.7, 1.94, 7.77], [-3.98, 7.53, 8.82], [-3.98, 4.08, 8.82], [-1.17, 0.26, 9.33], [-1.17, 3.6, 9.33], [-5.42, 5.8, 10.27], [-3.11, 1.93, 10.42], [-2.75, 3.86, 10.42], [-2.75, 0.01, 10.42], [-2.4, 5.8, 10.4], [-11.03, 1.93, 10.61], [-4.25, 7.45, 11.68], [-4.25, 4.16, 11.68], [-1.51, 0.29, 11.96], [-1.51, 3.58, 11.96], [-2.78, 5.8, 13.09], [-5.13, 1.94, 13.15], [-5.51, 3.87, 13.2], [-5.51, 0.0, 13.2], [-0.38, 5.8, 13.24], [-2.73, 1.94, 13.31], [-4.0, 7.45, 14.43], [-4.0, 4.16, 14.43], [-1.25, 0.29, 14.7], [-1.25, 3.58, 14.7], [-5.49, 5.8, 15.82], [-3.14, 1.94, 15.89], [-2.76, 3.87, 15.93], [-2.76, 0.0, 15.93], [-2.37, 5.8, 15.98], [-0.03, 1.94, 16.04], [-4.27, 7.45, 17.17], [-4.27, 4.16, 17.17], [-1.51, 0.29, 17.43], [-1.51, 3.58, 17.43], [-2.78, 5.8, 18.56], [-5.13, 1.94, 18.62], [-5.51, 3.87, 18.67], [-5.51, 0.0, 18.67], [-0.38, 5.8, 18.71], [-2.73, 1.94, 18.78], [-3.98, 7.47, 19.87], [-3.98, 4.14, 19.87], [-1.25, 0.25, 20.19], [-1.25, 3.62, 20.19], [-5.54, 5.8, 21.23], [-3.14, 1.93, 21.36], [-2.78, 3.86, 21.41], [-2.78, 0.01, 21.41], [-2.44, 5.8, 21.47], [-0.07, 1.93, 21.53], [-4.4, 7.51, 22.5], [-4.4, 4.1, 22.5], [-1.59, 0.26, 22.99], [-1.59, 3.6, 22.99], [-2.78, 5.8, 24.02], [-5.27, 1.94, 24.09], [-5.37, 3.92, 24.09], [-5.38, 7.69, 24.09], [-0.3, 5.8, 24.01], [-2.86, 1.94, 24.38], [-3.78, 7.62, 25.1], [-3.78, 3.99, 25.1], [-7.24, 0.08, 6.7], [-7.25, 3.79, 6.7], [-8.11, 5.81, 7.56], [-10.61, 1.94, 7.54], [-0.14, 3.8, 7.74], [-0.14, 0.08, 7.74], [-5.66, 5.8, 7.72], [-8.21, 1.94, 7.77], [-9.49, 7.53, 8.82], [-9.49, 4.08, 8.82], [-6.68, 0.26, 9.33], [-6.68, 3.6, 9.33], [-10.94, 5.8, 10.27], [-8.62, 1.93, 10.42], [-8.27, 3.86, 10.42], [-8.27, 0.01, 10.42], [-7.92, 5.8, 10.4], [-5.51, 1.93, 10.61], [-9.76, 7.45, 11.68], [-9.76, 4.16, 11.68], [-7.02, 0.29, 11.96], [-7.02, 3.58, 11.96], [-8.3, 5.8, 13.09], [-10.64, 1.94, 13.15], [0.0, 3.87, 13.2], [0.0, 0.0, 13.2], [-5.9, 5.8, 13.24], [-8.24, 1.94, 13.31], [-9.52, 7.45, 14.43], [-9.52, 4.16, 14.43], [-6.76, 0.29, 14.7], [-6.76, 3.58, 14.7], [-11.0, 5.8, 15.82], [-8.65, 1.94, 15.89], [-8.27, 3.87, 15.93], [-8.27, 0.0, 15.93], [-7.89, 5.8, 15.98], [-5.54, 1.94, 16.04], [-9.78, 7.45, 17.17], [-9.78, 4.16, 17.17], [-7.02, 0.29, 17.43], [-7.02, 3.58, 17.43], [-8.3, 5.8, 18.56], [-10.64, 1.94, 18.62], [0.0, 3.87, 18.67], [0.0, 0.0, 18.67], [-5.9, 5.8, 18.71], [-8.24, 1.94, 18.78], [-9.49, 7.48, 19.87], [-9.49, 4.13, 19.87], [-6.75, 0.26, 20.2], [-6.75, 3.61, 20.2], [-0.02, 5.8, 21.26], [-8.62, 1.93, 21.39], [-8.28, 3.86, 21.42], [-8.28, 0.01, 21.42], [-7.96, 5.8, 21.46], [-5.59, 1.94, 21.56], [-9.87, 7.52, 22.52], [-9.87, 4.09, 22.52], [-7.11, 0.23, 23.03], [-7.11, 3.63, 23.03], [-8.33, 5.8, 24.02], [-10.76, 1.93, 24.01], [-10.95, 3.9, 24.06], [-10.95, 7.71, 24.06], [-5.85, 5.8, 24.19], [-8.41, 1.93, 24.26], [-9.33, 7.63, 25.18], [-9.33, 3.98, 25.18], [-5.93, 1.93, 50.89], [-8.38, 1.93, 49.63], [-3.24, 7.73, 49.28], [-6.31, 7.73, 48.73], [-10.95, 7.74, 47.6], [-2.88, 1.93, 47.48], [-8.39, 7.73, 46.79], [-5.44, 1.93, 46.66], [-0.78, 1.94, 45.54], [-8.78, 1.92, 45.01], [-2.86, 7.72, 44.66], [-0.46, 0.01, 43.32], [-5.98, 0.0, 42.7], [-8.37, 7.74, 41.36], [-3.27, 5.79, 41.01], [-6.3, 1.94, 40.48], [-10.97, 5.8, 39.33], [-2.89, 7.71, 39.22], [-8.4, 5.79, 38.53], [-5.45, 7.73, 38.41], [-0.78, 7.74, 37.26], [-8.78, 7.73, 36.73], [-2.86, 1.92, 36.38], [-0.46, 1.95, 35.04], [-5.98, 1.94, 34.42], [-8.37, 1.93, 33.07], [-3.27, 7.72, 32.73], [-6.3, 7.74, 32.2], [-10.92, 7.73, 31.03], [-2.87, 1.92, 30.94], [-8.36, 7.72, 30.18], [-5.43, 1.93, 30.14], [-0.77, 1.92, 28.99], [-8.73, 1.93, 28.38], [-2.85, -0.01, 28.19], [-0.45, 7.73, 26.77], [-5.93, 5.8, 50.89], [-8.38, 5.8, 49.63], [-3.24, 3.86, 49.28], [-6.31, 3.86, 48.73], [-10.95, 3.87, 47.6], [-2.88, 5.8, 47.48], [-8.39, 3.86, 46.79], [-5.44, 5.8, 46.66], [-0.78, 5.81, 45.54], [-8.78, 5.79, 45.01], [-2.86, 3.85, 44.66], [-0.46, 3.88, 43.32], [-5.98, 3.87, 42.7], [-8.37, 3.87, 41.36], [-3.27, 1.92, 41.01], [-6.3, 5.81, 40.48], [-10.97, 1.93, 39.33], [-2.89, 3.84, 39.22], [-8.4, 1.92, 38.53], [-5.45, 3.86, 38.41], [-0.78, 3.87, 37.26], [-8.78, 3.86, 36.73], [-2.86, 5.79, 36.38], [-0.46, 5.82, 35.04], [-5.98, 5.81, 34.42], [-8.37, 5.8, 33.07], [-3.27, 3.85, 32.73], [-6.3, 3.87, 32.2], [-10.92, 3.86, 31.03], [-2.87, 5.79, 30.94], [-8.36, 3.87, 30.18], [-5.43, 5.8, 30.14], [-0.77, 5.79, 28.98], [-8.73, 5.8, 28.37], [-2.85, 3.85, 28.19], [-0.45, 3.86, 26.77]], "largest_force_eV_per_A": 0.046}, "notes_on_the_results": {"warnings": ["LaCrO₃'s bare levels, and so the dipole, are those of its partly filled plane, and may be far from a real surface's. So may the line-up, where the crystals hardly bond."]}, "run_times": ["structure search with the learned potential PET-MAD and D3 (212 atoms): 532 s on 16 vCPUs (Intel Xeon).", "r²SCAN+rVV10 potentials and edges of a bulk crystal in our DFT code, 2 runs (12 to 20 atoms): 12 to 41 s each on 16 vCPUs (AMD EPYC, Intel Xeon).", "HSE06 band edges of a bulk crystal in our DFT code, 2 runs (12 to 20 atoms): 23 to 29 s each on 16 vCPUs (AMD EPYC).", "r²SCAN+rVV10 relaxation of a slab in our DFT code, 6 runs (72 to 212 atoms): 154 to 4,077 s each on 16 vCPUs (Intel Xeon).", "r²SCAN+rVV10 single point of a slab in our DFT code, 2 runs (212 atoms): 709 to 782 s each on 60 vCPUs (Intel Xeon).", "r²SCAN+rVV10 single point of a slab in our DFT code, 3 runs (72 to 140 atoms): 49 to 481 s each on 16 vCPUs (AMD EPYC, Intel Xeon)."]}